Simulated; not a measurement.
{"material": "Fm-3m ZrO₂(111) on P-42₁m BaSe₃(100)", "family": "junctions of semiconductors and insulators", "design": {"substrate": "BaSe3", "film": "ZrO2 Fm-3m", "fit": 1}, "method": "One abrupt interface between two stoichiometric slabs in vacuum, at 0 K, with the film strained to the substrate. Indices are on the axes of each space group's standard setting. Each crystal was relaxed beforehand in r²SCAN+rVV10 in VASP. The learned potential PET-MAD ranked its faces and endings, and with D3 chose the arrangement, and but for magnetic metals and some other magnets set the film's thinning and inner displacements and each slab's far face, which DFT holds as they are. r²SCAN+rVV10 in our DFT code (PAW, 480 eV, dipole correction) relaxed up to 6 Å on each side of the interface, and the same atoms of each slab alone, for up to three pairs of endings. The values are those of the pair with the highest work of separation less the cost of its two cuts, which is the potential's less what the bare slabs gain in DFT. Band edges are those of the unstrained bulk crystals in HSE06, plus any spin–orbit shift from r²SCAN in VASP, lined up by the atoms' potentials in each slab's middle, and followed to the interface along any field there.", "check_against_measurements": {"summary": "The valence offsets were compared with published measurements on 103 pairs, whatever face was measured, and the conduction offsets on 40, many of them derived from measured gaps. They were 0.91 and 0.93 eV off (root mean square). Half of the valence offsets were within 0.38 eV, but 19 missed by over 1 eV, and the worst by 3.9 eV. Sorted afterwards, those with a face that is said to be made neutral by a partly filled plane, or with a warning of a field, did no better than predicting no change, and those with a gap of over 6 eV were about 1.2 eV off. The work and the dipole are unchecked. About a fifth of the library was added after this comparison: most of its magnets, ordered alloys and semimetals, every crystal of over 24 atoms, and those with Pr, Nd or a noble gas.", "properties": {"valence offset": {"bar": "missed, with a mean error in a change of 0.92 eV, against a bar of 0.35 and 1.76 for predicting no change", "least_change_taken_as_resolved": "0.95 eV"}, "conduction offset": {"bar": "missed, with a mean error in a change of 0.70 eV, against a bar of 0.35 and 1.42 for predicting no change", "least_change_taken_as_resolved": "0.95 eV"}}}, "known_limit": "Our DFT code often warns that a k-mesh, which is shifted off Γ, lacks the crystal's symmetry. For 107 bulk crystals with that warning, the HSE06 gaps were within 0.1 eV of VASP's. Its effect on the slabs is untested.", "warnings": ["Nothing tests how far the two crystals would react in time, or whether this interface could be grown. Other faces, endings or oxygen contents can give very different values."], "caution": "Some of these results are doubtful; see the notes after them.", "substrate": {"formula": "BaSe3", "space_group": "P-42_1m", "lattice_lengths_A": [7.308, 7.308, 4.229], "face": "(100)", "cells_in_the_ending": 1, "outer_planes_before_relaxing": "Se, BaSe at 1.4 Å, Se at 2.8 Å", "on_the_relaxed_bare_face": "each element's outermost atom lies at a depth of 0.0 Å for Se and 1.7 Å for Ba", "hse06_gap_eV": 1.86, "r2scan_rvv10_gap_without_spin_orbit_coupling_eV": 1.33, "spin_orbit_coupling_included": true, "bare_ionisation_energy_eV": 5.93, "bare_electron_affinity_eV": 4.07}, "film": {"formula": "ZrO2", "space_group": "Fm-3m", "lattice_lengths_A": [5.081, 5.081, 5.081], "face": "(111)", "cells_in_the_ending": 1, "outer_planes_before_relaxing": "O, Zr at 0.7 Å, O at 1.5 Å, O at 2.9 Å", "on_the_relaxed_bare_face": "each element's outermost atom lies at a depth of 0.0 Å for O and 0.9 Å for Zr", "note": "The lattice lengths are the unstrained crystal's, and the bare levels the strained film's.", "hse06_gap_eV": 5.0, "r2scan_rvv10_gap_without_spin_orbit_coupling_eV": 3.89, "spin_orbit_coupling_included": true, "bare_ionisation_energy_eV": 7.77, "bare_electron_affinity_eV": 2.77}, "fit": "8 cells of ZrO₂(111) on 3 of BaSe₃(100), with [10-1] along [010], in 92.7 Å² and 252 atoms; the film is strained by +1.9% and +1.7% in the plane and −1.7% along its normal", "values": {"valence_offset_eV": -2.27, "conduction_offset_eV": 0.86, "work_of_separation_J_per_m2": 0.72, "shortest_distance_across_A": 2.48, "interface_dipole_eV": -0.43, "alignment": "straddling (type I), with the lower conduction edge in BaSe₃ and the higher valence edge in BaSe₃"}, "standard_errors": {}, "definitions": {"valence_offset_eV": "The film's valence edge less the substrate's.", "conduction_offset_eV": "The film's conduction edge less the substrate's.", "work_of_separation_J_per_m2": "The energy to part the interface into two relaxed slabs, with the film still strained.", "shortest_distance_across_A": "The shortest distance between an atom of the substrate and one of the film.", "interface_dipole_eV": "How far joining raises the film's levels against the substrate's, from where a common vacuum level puts them."}, "search": ["the learned potential PET-MAD, with D3's dispersion, relaxed 32 placings, and has a work of separation of 0.77 J/m² for this one", "BaSe₃ ends, before relaxing and in one cell of its face, in Se, BaSe at 1.4 Å, Se at 2.8 Å", "ZrO₂ ends, before relaxing and in one cell of its face, in O, Zr at 0.7 Å, O at 1.5 Å, O at 2.9 Å"], "other_endings": [], "bonding": "shortest distance across 2.48 Å (O–Ba, the film's atom first); contacts within 1.17 times their covalent radii and 0.7 Å of both atoms' shortest: O–Ba 5.4 per nm² at 2.48–3.07 Å, Zr–Se 4.3 per nm² at 2.78–3.28 Å", "structure": {"cell_A": [[0.0, 7.308, 0.0], [-12.686, 0.0, 0.0], [0.0, 0.0, 60.48]], "symbols": "Se Ba Se Se Se Ba Se Se Se Ba Se Se Se Ba Se Se Se Ba Se Se Se Ba Se Se Se Ba Se Se Se Ba Se Se Se Ba Se Se Se Ba Se Se Se Ba Se Se Se Ba Se Se Se Ba Se Se Se Ba Se Se Se Ba Se Se Se Ba Se Se Se Ba Se Se Se Ba Se Se Se Ba Se Se Se Ba Se Se Se Ba Se Se O Zr O O Zr O O Zr O O Zr O O Zr O O Zr O O Zr O O Zr O O Zr O O Zr O O Zr O O Zr O O Zr O O Zr O O Zr O O Zr O O Zr O O Zr O O Zr O O Zr O O Zr O O Zr O O Zr O O Zr O O Zr O O Zr O O Zr O O Zr O O Zr O O Zr O O Zr O O Zr O O Zr O O Zr O O Zr O O Zr O O Zr O O Zr O O Zr O O Zr O O Zr O O Zr O O Zr O O Zr O O Zr O O Zr O O Zr O O Zr O O Zr O O Zr O O Zr O O Zr O O Zr O O Zr O O Zr O O Zr O", "substrate_atoms": 84, "positions_from_the_learned_potential_A": [[-6.35, 2.01, 7.68], [-8.43, 0.09, 9.38], [-7.68, 3.45, 8.97], [-6.38, 4.96, 10.37], [-6.28, 1.46, 11.46], [-8.44, 3.71, 12.77], [-4.96, 0.04, 12.85], [-6.28, 5.91, 14.2], [-6.4, 2.26, 15.06], [-8.46, 0.0, 16.45], [-7.73, 3.65, 16.45], [-6.4, 5.05, 17.85], [-6.28, 1.4, 18.71], [-8.46, 3.65, 20.11], [-4.95, 0.0, 20.11], [-6.28, 5.91, 21.5], [-6.4, 2.26, 22.36], [-8.46, 0.0, 23.76], [-7.73, 3.65, 23.76], [-6.4, 5.05, 25.16], [-6.28, 1.4, 26.02], [-8.45, 3.63, 27.4], [-4.97, 7.28, 27.41], [-6.25, 5.87, 28.84], [-6.39, 2.1, 29.6], [-8.47, 0.03, 30.98], [-7.91, 3.5, 30.77], [-6.65, 4.82, 32.24], [-2.12, 2.01, 7.68], [-4.21, 0.09, 9.38], [-3.45, 3.45, 8.97], [-2.15, 4.96, 10.37], [-2.06, 1.46, 11.46], [-4.21, 3.71, 12.77], [-0.73, 0.04, 12.85], [-2.06, 5.91, 14.2], [-2.17, 2.26, 15.06], [-4.23, 0.0, 16.45], [-3.5, 3.65, 16.45], [-2.17, 5.05, 17.85], [-2.06, 1.4, 18.71], [-4.23, 3.65, 20.11], [-0.72, 0.0, 20.11], [-2.06, 5.91, 21.5], [-2.17, 2.26, 22.36], [-4.23, 0.0, 23.76], [-3.5, 3.65, 23.76], [-2.17, 5.05, 25.16], [-2.06, 1.4, 26.02], [-4.22, 3.61, 27.49], [-0.77, 7.29, 27.44], [-2.05, 5.89, 28.87], [-2.21, 2.26, 29.81], [-4.11, 0.06, 31.24], [-3.67, 3.43, 31.31], [-2.41, 5.08, 32.54], [-10.58, 2.01, 7.68], [-12.66, 0.09, 9.38], [-11.91, 3.45, 8.97], [-10.61, 4.96, 10.37], [-10.51, 1.46, 11.46], [-12.67, 3.71, 12.77], [-9.19, 0.04, 12.85], [-10.51, 5.91, 14.2], [-10.63, 2.26, 15.06], [0.0, 0.0, 16.45], [-11.96, 3.65, 16.45], [-10.63, 5.05, 17.85], [-10.51, 1.4, 18.71], [0.0, 3.65, 20.11], [-9.18, 0.0, 20.11], [-10.51, 5.91, 21.5], [-10.63, 2.26, 22.36], [0.0, 0.0, 23.76], [-11.96, 3.65, 23.76], [-10.63, 5.05, 25.16], [-10.51, 1.4, 26.02], [-0.02, 3.66, 27.45], [-9.19, 7.27, 27.36], [-10.5, 5.9, 28.77], [-10.75, 2.19, 29.64], [-12.69, 0.02, 31.19], [-11.99, 3.6, 31.09], [-10.38, 5.07, 32.05], [-3.31, 4.14, 52.8], [-1.19, 4.13, 52.05], [-2.25, 5.97, 51.34], [-1.19, 4.14, 49.94], [-2.24, 5.97, 49.22], [-3.3, 4.14, 48.51], [-2.24, 5.97, 47.04], [-3.3, 4.14, 46.33], [-1.18, 4.14, 45.62], [-3.3, 4.14, 44.16], [-1.18, 4.14, 43.45], [-2.24, 5.97, 42.74], [-1.18, 4.14, 41.27], [-2.24, 5.97, 40.56], [-3.3, 4.14, 39.86], [-2.36, 5.93, 38.34], [-3.32, 4.15, 37.69], [-0.99, 4.12, 37.05], [-2.96, 4.74, 35.7], [-1.13, 4.03, 34.97], [-1.74, 0.28, 32.9], [-6.48, 2.32, 52.8], [-4.36, 2.31, 52.05], [-5.42, 4.14, 51.34], [-4.36, 2.31, 49.94], [-5.41, 4.14, 49.22], [-6.47, 2.31, 48.51], [-5.41, 4.14, 47.04], [-6.47, 2.31, 46.33], [-4.36, 2.31, 45.62], [-6.47, 2.31, 44.16], [-4.36, 2.31, 43.45], [-5.41, 4.14, 42.74], [-4.36, 2.31, 41.27], [-5.41, 4.14, 40.56], [-6.47, 2.31, 39.86], [-5.34, 4.07, 38.4], [-6.42, 2.27, 37.71], [-4.34, 2.29, 36.8], [-6.56, 2.09, 35.44], [-4.37, 2.07, 34.75], [-5.18, 3.98, 34.52], [-3.31, 0.49, 52.8], [-1.19, 0.48, 52.05], [-2.25, 2.31, 51.34], [-1.19, 0.48, 49.94], [-2.24, 2.31, 49.22], [-3.3, 0.49, 48.51], [-2.24, 2.31, 47.04], [-3.3, 0.49, 46.33], [-1.18, 0.49, 45.62], [-3.3, 0.49, 44.16], [-1.18, 0.49, 43.45], [-2.24, 2.31, 42.74], [-1.18, 0.49, 41.27], [-2.24, 2.31, 40.56], [-3.3, 0.49, 39.86], [-2.29, 2.36, 38.34], [-3.27, 0.48, 37.7], [-1.16, 0.47, 37.17], [-3.2, 0.24, 35.53], [-1.23, 0.59, 34.73], [-2.42, 2.48, 34.4], [-6.48, 5.97, 52.8], [-4.36, 5.96, 52.05], [-5.42, 0.49, 51.34], [-4.36, 5.97, 49.94], [-5.41, 0.49, 49.22], [-6.47, 5.97, 48.51], [-5.41, 0.49, 47.04], [-6.47, 5.97, 46.33], [-4.36, 5.97, 45.62], [-6.47, 5.97, 44.16], [-4.36, 5.97, 43.45], [-5.41, 0.49, 42.74], [-4.36, 5.97, 41.27], [-5.41, 0.49, 40.56], [-6.47, 5.97, 39.86], [-5.37, 0.56, 38.42], [-6.55, 5.93, 37.69], [-4.64, 6.03, 36.96], [-6.66, 5.99, 35.3], [-4.52, 5.91, 34.91], [-5.09, 0.39, 33.77], [-9.65, 4.14, 52.8], [-7.53, 4.13, 52.05], [-8.59, 5.97, 51.34], [-7.53, 4.14, 49.94], [-8.58, 5.97, 49.22], [-9.64, 4.14, 48.51], [-8.58, 5.97, 47.04], [-9.64, 4.14, 46.33], [-7.53, 4.14, 45.62], [-9.64, 4.14, 44.16], [-7.53, 4.14, 43.45], [-8.58, 5.97, 42.74], [-7.53, 4.14, 41.27], [-8.58, 5.97, 40.56], [-9.64, 4.14, 39.86], [-8.7, 5.97, 38.33], [-9.75, 4.24, 37.64], [-7.36, 4.09, 36.96], [-9.32, 4.58, 35.42], [-7.43, 3.91, 34.84], [-8.93, 6.74, 33.54], [-0.14, 2.32, 52.8], [-10.7, 2.31, 52.05], [-11.76, 4.14, 51.34], [-10.7, 2.31, 49.94], [-11.75, 4.14, 49.22], [-0.13, 2.31, 48.51], [-11.76, 4.14, 47.04], [-0.13, 2.31, 46.33], [-10.7, 2.31, 45.62], [-0.13, 2.31, 44.16], [-10.7, 2.31, 43.45], [-11.76, 4.14, 42.74], [-10.7, 2.31, 41.27], [-11.76, 4.14, 40.56], [-0.13, 2.31, 39.86], [-11.67, 4.06, 38.47], [-0.11, 2.3, 37.73], [-10.65, 2.45, 36.81], [-0.19, 2.2, 35.57], [-10.76, 2.29, 34.75], [-11.75, 4.05, 34.39], [-9.65, 0.49, 52.8], [-7.53, 0.48, 52.05], [-8.59, 2.31, 51.34], [-7.53, 0.48, 49.94], [-8.58, 2.31, 49.22], [-9.64, 0.49, 48.51], [-8.58, 2.31, 47.04], [-9.64, 0.49, 46.33], [-7.53, 0.49, 45.62], [-9.64, 0.49, 44.16], [-7.53, 0.49, 43.45], [-8.58, 2.31, 42.74], [-7.53, 0.49, 41.27], [-8.58, 2.31, 40.56], [-9.64, 0.49, 39.86], [-8.59, 2.32, 38.36], [-9.6, 0.6, 37.77], [-7.51, 0.43, 37.05], [-9.72, 0.35, 35.71], [-7.84, 0.44, 34.89], [-8.74, 2.31, 34.14], [-0.14, 5.97, 52.8], [-10.7, 5.96, 52.05], [-11.76, 0.49, 51.34], [-10.7, 5.97, 49.94], [-11.75, 0.49, 49.22], [-0.13, 5.97, 48.51], [-11.76, 0.49, 47.04], [-0.13, 5.97, 46.33], [-10.7, 5.97, 45.62], [-0.13, 5.97, 44.16], [-10.7, 5.97, 43.45], [-11.76, 0.49, 42.74], [-10.7, 5.97, 41.27], [-11.76, 0.49, 40.56], [-0.13, 5.97, 39.86], [-11.65, 0.53, 38.36], [-0.17, 6.01, 37.65], [-10.98, 5.79, 36.83], [-0.38, 6.06, 35.28], [-10.74, 6.0, 34.68], [-11.63, 0.62, 33.9]], "relaxed_positions_A": [[-6.35, 2.01, 7.68], [-8.43, 0.09, 9.38], [-7.68, 3.45, 8.97], [-6.38, 4.96, 10.37], [-6.28, 1.46, 11.46], [-8.44, 3.71, 12.77], [-4.96, 0.04, 12.85], [-6.28, 5.91, 14.2], [-6.4, 2.26, 15.06], [-8.46, 0.0, 16.45], [-7.73, 3.65, 16.45], [-6.4, 5.05, 17.85], [-6.28, 1.4, 18.71], [-8.46, 3.65, 20.11], [-4.95, 0.0, 20.11], [-6.28, 5.91, 21.5], [-6.4, 2.26, 22.36], [-8.46, 0.0, 23.76], [-7.73, 3.65, 23.76], [-6.4, 5.05, 25.16], [-6.28, 1.4, 26.02], [-8.44, 3.65, 27.38], [-4.95, 7.3, 27.41], [-6.24, 5.89, 28.82], [-6.38, 2.14, 29.62], [-8.49, 0.02, 30.92], [-7.93, 3.51, 30.79], [-6.67, 4.85, 32.26], [-2.12, 2.01, 7.68], [-4.21, 0.09, 9.38], [-3.45, 3.45, 8.97], [-2.15, 4.96, 10.37], [-2.06, 1.46, 11.46], [-4.21, 3.71, 12.77], [-0.73, 0.04, 12.85], [-2.06, 5.91, 14.2], [-2.17, 2.26, 15.06], [-4.23, 0.0, 16.45], [-3.5, 3.65, 16.45], [-2.17, 5.05, 17.85], [-2.06, 1.4, 18.71], [-4.23, 3.65, 20.11], [-0.72, 0.0, 20.11], [-2.06, 5.91, 21.5], [-2.17, 2.26, 22.36], [-4.23, 0.0, 23.76], [-3.5, 3.65, 23.76], [-2.17, 5.05, 25.16], [-2.06, 1.4, 26.02], [-4.23, 3.62, 27.44], [-0.76, 7.3, 27.44], [-2.07, 5.9, 28.85], [-2.25, 2.28, 29.82], [-4.13, 0.04, 31.19], [-3.69, 3.44, 31.32], [-2.4, 5.07, 32.55], [-10.58, 2.01, 7.68], [-12.66, 0.09, 9.38], [-11.91, 3.45, 8.97], [-10.61, 4.96, 10.37], [-10.51, 1.46, 11.46], [-12.67, 3.71, 12.77], [-9.19, 0.04, 12.85], [-10.51, 5.91, 14.2], [-10.63, 2.26, 15.06], [0.0, 0.0, 16.45], [-11.96, 3.65, 16.45], [-10.63, 5.05, 17.85], [-10.51, 1.4, 18.71], [0.0, 3.65, 20.11], [-9.18, 0.0, 20.11], [-10.51, 5.91, 21.5], [-10.63, 2.26, 22.36], [0.0, 0.0, 23.76], [-11.96, 3.65, 23.76], [-10.63, 5.05, 25.16], [-10.51, 1.4, 26.02], [-0.02, 3.67, 27.42], [-9.16, 7.29, 27.36], [-10.5, 5.91, 28.75], [-10.77, 2.22, 29.65], [-12.71, -0.0, 31.11], [-12.01, 3.63, 31.11], [-10.37, 5.07, 32.08], [-3.3, 4.14, 52.81], [-1.17, 4.13, 52.05], [-2.24, 5.97, 51.34], [-1.17, 4.14, 49.94], [-2.23, 5.97, 49.22], [-3.29, 4.14, 48.51], [-2.23, 5.97, 47.04], [-3.29, 4.14, 46.33], [-1.17, 4.14, 45.62], [-3.28, 4.14, 44.16], [-1.17, 4.14, 43.45], [-2.23, 5.97, 42.74], [-1.17, 4.14, 41.27], [-2.23, 5.97, 40.57], [-3.28, 4.14, 39.86], [-2.34, 5.93, 38.36], [-3.31, 4.16, 37.68], [-0.99, 4.12, 37.06], [-2.95, 4.74, 35.71], [-1.11, 4.03, 34.97], [-1.73, 0.3, 32.89], [-6.47, 2.32, 52.81], [-4.34, 2.31, 52.05], [-5.41, 4.14, 51.34], [-4.35, 2.31, 49.94], [-5.4, 4.14, 49.22], [-6.46, 2.31, 48.51], [-5.4, 4.14, 47.04], [-6.46, 2.32, 46.33], [-4.34, 2.31, 45.62], [-6.46, 2.31, 44.16], [-4.34, 2.32, 43.45], [-5.4, 4.14, 42.74], [-4.34, 2.31, 41.27], [-5.4, 4.14, 40.57], [-6.46, 2.31, 39.86], [-5.32, 4.06, 38.41], [-6.4, 2.27, 37.7], [-4.32, 2.29, 36.81], [-6.54, 2.09, 35.44], [-4.35, 2.06, 34.74], [-5.17, 3.98, 34.54], [-3.3, 0.49, 52.81], [-1.17, 0.48, 52.05], [-2.24, 2.31, 51.34], [-1.17, 0.49, 49.94], [-2.23, 2.31, 49.22], [-3.29, 0.49, 48.51], [-2.23, 2.31, 47.04], [-3.29, 0.49, 46.33], [-1.17, 0.49, 45.62], [-3.28, 0.49, 44.16], [-1.17, 0.49, 43.45], [-2.23, 2.31, 42.74], [-1.17, 0.49, 41.27], [-2.23, 2.32, 40.57], [-3.28, 0.49, 39.86], [-2.29, 2.36, 38.36], [-3.26, 0.48, 37.68], [-1.15, 0.48, 37.2], [-3.18, 0.24, 35.53], [-1.21, 0.59, 34.7], [-2.4, 2.48, 34.41], [-6.47, 5.97, 52.81], [-4.34, 5.96, 52.05], [-5.41, 0.49, 51.34], [-4.35, 5.97, 49.94], [-5.4, 0.49, 49.22], [-6.46, 5.97, 48.51], [-5.4, 0.49, 47.04], [-6.46, 5.97, 46.33], [-4.34, 5.97, 45.62], [-6.46, 5.97, 44.16], [-4.34, 5.97, 43.45], [-5.4, 0.49, 42.74], [-4.34, 5.97, 41.27], [-5.4, 0.49, 40.57], [-6.46, 5.97, 39.86], [-5.36, 0.56, 38.43], [-6.54, 5.94, 37.67], [-4.61, 6.02, 36.98], [-6.65, 5.99, 35.33], [-4.51, 5.91, 34.91], [-5.09, 0.38, 33.78], [-9.64, 4.14, 52.81], [-7.52, 4.13, 52.05], [-8.58, 5.97, 51.34], [-7.52, 4.14, 49.94], [-8.57, 5.97, 49.22], [-9.63, 4.14, 48.51], [-8.57, 5.97, 47.04], [-9.63, 4.14, 46.33], [-7.51, 4.14, 45.62], [-9.63, 4.14, 44.16], [-7.51, 4.14, 43.45], [-8.57, 5.97, 42.74], [-7.51, 4.14, 41.27], [-8.57, 5.97, 40.57], [-9.63, 4.14, 39.86], [-8.68, 5.97, 38.34], [-9.72, 4.24, 37.62], [-7.36, 4.08, 36.98], [-9.29, 4.6, 35.45], [-7.41, 3.9, 34.84], [-8.92, 6.76, 33.55], [-0.13, 2.32, 52.81], [-10.69, 2.31, 52.05], [-11.75, 4.14, 51.34], [-10.69, 2.31, 49.94], [-11.74, 4.14, 49.22], [-0.12, 2.31, 48.51], [-11.74, 4.14, 47.04], [-0.11, 2.32, 46.33], [-10.68, 2.31, 45.62], [-0.11, 2.31, 44.16], [-10.69, 2.32, 43.45], [-11.74, 4.14, 42.74], [-10.68, 2.31, 41.27], [-11.74, 4.14, 40.57], [-0.11, 2.31, 39.86], [-11.66, 4.07, 38.47], [-0.1, 2.3, 37.72], [-10.64, 2.45, 36.82], [-0.17, 2.19, 35.57], [-10.75, 2.27, 34.76], [-11.72, 4.06, 34.44], [-9.64, 0.49, 52.81], [-7.52, 0.48, 52.05], [-8.58, 2.31, 51.34], [-7.52, 0.49, 49.94], [-8.57, 2.31, 49.22], [-9.63, 0.49, 48.51], [-8.57, 2.31, 47.04], [-9.63, 0.49, 46.33], [-7.51, 0.49, 45.62], [-9.63, 0.49, 44.16], [-7.51, 0.49, 43.45], [-8.57, 2.31, 42.74], [-7.51, 0.49, 41.27], [-8.57, 2.32, 40.57], [-9.63, 0.49, 39.86], [-8.59, 2.32, 38.37], [-9.6, 0.59, 37.76], [-7.5, 0.44, 37.05], [-9.7, 0.37, 35.7], [-7.82, 0.44, 34.88], [-8.72, 2.33, 34.16], [-0.13, 5.97, 52.81], [-10.69, 5.96, 52.05], [-11.75, 0.49, 51.34], [-10.69, 5.97, 49.94], [-11.74, 0.49, 49.22], [-0.12, 5.97, 48.51], [-11.74, 0.49, 47.04], [-0.11, 5.97, 46.33], [-10.68, 5.97, 45.62], [-0.11, 5.97, 44.16], [-10.69, 5.97, 43.45], [-11.74, 0.49, 42.74], [-10.68, 5.97, 41.27], [-11.74, 0.49, 40.57], [-0.11, 5.97, 39.86], [-11.63, 0.54, 38.37], [-0.16, 6.0, 37.63], [-10.95, 5.82, 36.85], [-0.38, 6.06, 35.32], [-10.71, 6.01, 34.67], [-11.63, 0.61, 33.92]], "largest_force_eV_per_A": 0.041}, "notes_on_the_results": {"warnings": ["The joined cell has rearranged, moving an atom of O in ZrO₂ by 2.1 Å, and another search could end elsewhere.", "The crystals have begun to react or mix, and the values include that. These atoms have lost at least half of their shortest bonds to their own crystal, and are bonded to the other: 1 O of ZrO₂ (from Zr to Ba)."]}, "run_times": ["structure search with the learned potential PET-MAD and D3 (252 atoms): 886 s on 16 vCPUs (Intel Xeon).", "r²SCAN+rVV10 potentials and edges of a bulk crystal in our DFT code, 2 runs (3 to 8 atoms): 3 to 6 s each on 16 vCPUs (AMD EPYC).", "HSE06 band edges of a bulk crystal in our DFT code, 2 runs (3 to 8 atoms): 7 to 23 s each on 16 vCPUs (AMD EPYC, Intel Xeon).", "r²SCAN+rVV10 relaxation of a slab in our DFT code, 3 runs (84 to 252 atoms): 269 to 1,103 s each on 16 vCPUs (AMD EPYC, Intel Xeon).", "r²SCAN+rVV10 single point of a slab in our DFT code, 3 runs (84 to 252 atoms): 130 to 809 s each on 16 vCPUs (Intel Xeon)."]}